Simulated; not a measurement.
{"film": "amorphous In–Ga oxide (In:Ga = 1:1)", "defect": "one H in an oxygen vacancy", "series": "Single H atoms in oxygen vacancies in amorphous In–Ga oxide (In:Ga = 1:1), from site to site", "method": "Plane-wave PAW DFT in our DFT code, at the one k-point (¼, ¼, ¼) and at the film's own fixed lattice. r²SCAN found the structures, with the middle of a smooth cutoff at 330 eV in the searches and then at 540 eV. HSE06, DD-PBE0 and HISS are single points at those structures, at 510 eV. DD-PBE0 has 1/ε∞ = 0.275 of exact exchange, by the film's calculated ε∞, and HISS is a double range-separated hybrid. An even number of electrons was relaxed without spin, and then tested for a lower magnetic state in r²SCAN, but in the hybrids only at saddles with a narrow gap. \"HSE06, relaxed\" is no single point, but has each structure converged again in HSE06. At each charge DFT relaxed starting structures about the site, and for a full shell that stayed there a learned potential proposed more. The lowest form at the site was taken, which needn't be the lowest in the cell. Where hops were searched, it then settled, step by step, into any lower minimum that it reaches with its electrons kept, either over less than 0.2 eV or, if that minimum is no hop away, by a way no higher than its lowest hop. Values are for the settled form unless they say otherwise. Only forms with the H on metal were searched, and a hydroxyl beside trapped electrons may lie lower. Further electrons count as the defect's if a metal within 4.2 Å of the H has a good share of them, so their trap may be a new bond beside it. Some starts at −1 moved metals or an O by 1 to 3 Å to make room for one, and how fast such a form arises is unknown. The learned potential followed up only the first round of those starts, and only where that gave a new or lower form. A hop moves an O or H by over 1.5 Å to another site, or changes what an H is bonded to. It keeps any trapped electrons at every minimum and saddle on its way, and in r²SCAN has a barrier back of at least 0.15 eV. Its barrier is r²SCAN's highest saddle over the start, with no zero-point energy or correction for images. Where it has several, those within 0.1 eV of that one were tested too, and some lower ones, as where its prefactor is large. Its rate adds the waiting time over any of them that lengthens the wait by a quarter or more in some method. An untested one may still be the slowest. A rate is along that one way, and counts no time in any minimum but the start. A hop's end may fall further. A single hop may be undone, so these aren't the activation energies of diffusion. Climbing-image nudged elastic bands (NEBs) ran towards the likeliest neighbouring minima. A saddle was sought at each hump, and any that converged was relaxed down both sides, until saddles, or NEBs with no hump, joined the two ends, or a few rounds had run. The lowest hops found are given, with each sort of end in turn. Rates are from harmonic transition-state theory with quantum modes and no thermal expansion, times Skodje and Truhlar's tunnelling factor for a parabolic barrier. A prefactor is one saddle's rate divided by exp(−barrier/kT), so it includes the zero-point energy, which the barrier leaves out. Every method's rate has r²SCAN's prefactor, in which any other mode within 15 cm⁻¹ of zero counts as 15. The modes are the whole cell's, at the lower cutoff. Structures and charges are r²SCAN's. In, Ga and Zn count as bonded to O within 2.65, 2.35 and 2.5 Å, and to H within 2.45, 2.2 and 2.25. A bond to O is broken or made if it passes that by 0.15 Å on both sides. Coordinates are in Å from the O, the vacant site, the H or the middle of two H.", "film's_making": "The film is modelled by 8 cubic, periodic and stoichiometric cells of 180 atoms, with no surface and no hydrogen of their own. A learned potential cooled each from a melt, at 10 K/ps from 1,900 to 700 K, at no pressure. r²SCAN relaxed the cells to zero pressure, though a cube keeps a shear stress of about 1 GPa, and aged them: it put a vacancy (neutral, and +2) or a proton at each O, or a hydride beside each metal atom, relaxed, undid that and relaxed again, and kept any form that was over 0.04 eV lower with no O–O or metal–metal bond. A wider search can still find lower ones. A sputtered or ALD film isn't made so, and its structure may differ.", "known_errors": "At 34 sites r²SCAN's search was repeated with twice the effort and another seed. Of their 50 lowest barriers, 37 stayed within 0.05 eV. The rest moved by a median of 24%, and three several-fold, mostly as the defect began in another form. At the full cutoff and with opposite finite differences, 12 hops' r²SCAN prefactors moved by 0.08 of a decade (root mean square; 20%), but the harmonic approximation itself wasn't tested. Converged again in cells eight times as large, in r²SCAN at the lower cutoff, 61 barriers moved by 0.10 eV (root mean square; 12% of their mean), and most where the defect rearranges the film widely. Nine more had saddles whose filled level lay over r²SCAN's conduction edge or within 0.3 eV of it, and at least four of those ionised. Even with their electrons kept at the defect, the nine fell by 25% on average (17% in HSE06 at those structures), and two by over 75%. At the same structures, 31 r²SCAN barriers differed in VASP by 0.05 eV (root mean square; 6%). Against the RPA at the same structures, 36 barriers of defects with H were on average 12% lower in r²SCAN, and 7 to 8% in HSE06 and DD-PBE0, while HISS's scattered by 12%. For 24 of bare vacancies, the root mean square difference was 5% in HSE06 and DD-PBE0, 10% in r²SCAN and 14% in HISS.", "lab_check": "We found no measured barrier or rate that is known to be this defect's, so these values are unchecked. Models of films' anneals and transistors' drift that were built on like calculations have missed their tests against measurements.", "cell": {"atoms": "In36 Ga36 O108", "side_Å": 13.21, "film's_density_g/cm³": 6.02}, "site": "cell 5, site 125 (InGa2), an O that was chosen at random, apart from its cell's others", "charges": [{"charge": "+1", "start": {"vacant_O_site_in_the_perfect_film": {"its_metals_(and_how_many_O_each_has)": "Ga at 1.84 Å (4 O), Ga at 1.85 Å (4 O), In at 2.18 Å (5 O)", "electron's_potential_energy_over_the_mean_at_O_eV": -0.23}, "hydrogen_is": "H on metal", "hydrogen": [{"nearest_O_Å": 2.652, "its_metals": "Ga at 1.74 Å (3 O), Ga at 1.76 Å (3 O)", "Bader_charge_e": -0.49}]}, "search": "36 relaxations at neighbouring places, 24 NEBs and 25 saddles", "hops": [{"hop": "from H on metal to a hydroxyl", "saddles_on_the_way": 1, "H_moves_Å": [3.69], "film's_change": {"furthest_move": "O by 0.34 Å"}, "saddle": {"its_unstable_mode_moves_most": "H", "hydrogen": [{"nearest_O_Å": 1.434, "next_O_Å": 2.47, "between_those_O_Å": 2.65, "nearest_O's_metals": "Ga at 1.86 Å (4 O), In at 2.02 Å (4 O)", "its_metals": "Ga at 1.89 Å (3 O), Ga at 1.93 Å (3 O), In at 2.45 Å (4 O)", "Bader_charge_e": -0.09}], "atoms_within_3.5_Å_of_the_moving_H_xyz": "H 0.00 0.00 0.00; O -0.53 -0.35 -1.29; Ga -0.10 1.78 0.62; Ga 0.63 -0.47 1.77; In 1.36 -0.73 -1.90; O -1.80 1.68 -0.16; Ga -1.65 0.99 -1.92; O -1.09 -0.51 2.59; O 1.20 -2.22 1.71; Ga -2.42 -1.23 1.52; O 0.85 3.00 -0.27; O -1.52 -2.68 0.66; O -0.07 2.05 2.44; O 2.15 1.15 -2.15; O 2.71 -1.67 -0.69; O 2.06 0.03 2.82", "imaginary_wavenumber_cm⁻¹": 1187}, "end": {"hydrogen_is": "a hydroxyl", "hydrogen": [{"nearest_O_Å": 1.054, "next_O_Å": 1.4, "between_those_O_Å": 2.45, "nearest_O's_metals": "Ga at 1.90 Å (4 O), In at 2.10 Å (4 O)", "Bader_charge_e": 0.64}], "trapped_electrons": {"of_the_highest_filled_level": "Ga with 3 O has 18% (and gains 0.61 e), Ga with 3 O has 17% (and gains 0.59 e)"}}, "end_over_the_start_eV": {"r²SCAN": -0.52, "HSE06": -0.58, "DD-PBE0": -0.55, "HISS": -0.44, "HSE06, relaxed": -0.58}, "barrier's_range_across_methods": {"eV": 0.12, "percent_of_their_mean": 9}, "zero-point_change_eV": -0.05, "rates": {"100 °C": {"prefactor_THz": 85.0, "log10_of_the_rate_per_second": {"r²SCAN": -3.0, "HSE06": -2.5, "DD-PBE0": -2.8, "HISS": -4.0, "HSE06, relaxed": -2.5}, "range_in_decades": 1.6, "H's_rate_over_D's": 3.3}, "250 °C": {"prefactor_THz": 37.0, "log10_of_the_rate_per_second": {"r²SCAN": 1.5, "HSE06": 1.9, "DD-PBE0": 1.7, "HISS": 0.8, "HSE06, relaxed": 1.8}, "range_in_decades": 1.1, "H's_rate_over_D's": 2.0}, "400 °C": {"prefactor_THz": 27.0, "log10_of_the_rate_per_second": {"r²SCAN": 4.0, "HSE06": 4.3, "DD-PBE0": 4.2, "HISS": 3.5, "HSE06, relaxed": 4.3}, "range_in_decades": 0.9, "H's_rate_over_D's": 1.7}}}, {"hop": "from H on metal to a hydroxyl", "saddles_on_the_way": 1, "H_moves_Å": [2.52], "film's_change": {"furthest_move": "O by 0.34 Å"}, "saddle": {"its_unstable_mode_moves_most": "H", "hydrogen": [{"nearest_O_Å": 1.47, "its_metals": "Ga at 1.85 Å (3 O), Ga at 2.03 Å (3 O)", "Bader_charge_e": -0.1}], "imaginary_wavenumber_cm⁻¹": 1226}, "end": {"hydrogen_is": "a hydroxyl", "hydrogen": [{"nearest_O_Å": 1.013, "next_O_Å": 1.56, "between_those_O_Å": 2.57, "nearest_O's_metals": "In at 2.11 Å (4 O), Ga at 2.23 Å (5 O), In at 2.29 Å (5 O)", "Bader_charge_e": 0.62}], "trapped_electrons": {"of_the_highest_filled_level": "Ga with 3 O has 19% (and gains 0.63 e), Ga with 3 O has 17% (and gains 0.56 e)"}}, "end_over_the_start_eV": {"r²SCAN": -0.26, "HSE06": -0.33, "DD-PBE0": -0.31, "HISS": -0.21, "HSE06, relaxed": -0.33}, "barrier_eV": {"r²SCAN": 1.39, "HSE06": 1.42, "DD-PBE0": 1.47, "HISS": 1.72, "HSE06, relaxed": 1.41}, "barrier's_range_across_methods": {"eV": 0.33, "percent_of_their_mean": 22}, "zero-point_change_eV": -0.08, "rates": {"100 °C": {"prefactor_THz": 420.0, "log10_of_the_rate_per_second": {"r²SCAN": -4.2, "HSE06": -4.6, "DD-PBE0": -5.2, "HISS": -8.7, "HSE06, relaxed": -4.4}, "range_in_decades": 4.5, "H's_rate_over_D's": 3.7}, "250 °C": {"prefactor_THz": 140.0, "log10_of_the_rate_per_second": {"r²SCAN": 0.7, "HSE06": 0.5, "DD-PBE0": 0.0, "HISS": -2.5, "HSE06, relaxed": 0.6}, "range_in_decades": 3.2, "H's_rate_over_D's": 2.2}, "400 °C": {"prefactor_THz": 95.0, "log10_of_the_rate_per_second": {"r²SCAN": 3.5, "HSE06": 3.3, "DD-PBE0": 3.0, "HISS": 1.1, "HSE06, relaxed": 3.4}, "range_in_decades": 2.5, "H's_rate_over_D's": 1.8}}}, {"hop": "H moves among the metals", "saddles_on_the_way": 2, "H_moves_Å": [4.6], "film's_change": {"furthest_move": "Ga by 1.74 Å", "move_over_0.5_Å": "2 Ga and 4 O", "bonds_broken": "2 In–O and 1 Ga–O", "bonds_made": "3 In–O and 3 Ga–O"}, "saddle": {"its_unstable_mode_moves_most": "H", "hydrogen": [{"nearest_O_Å": 1.954, "its_metals": "Ga at 1.64 Å (3 O), In at 1.88 Å (4 O)", "Bader_charge_e": -0.4}], "atoms_within_3.5_Å_of_the_moving_H_xyz": "H 0.00 0.00 0.00; Ga 0.25 -1.60 -0.25; In 1.52 0.84 0.73; O -1.01 1.46 -0.81; O -1.64 -1.54 -0.34; Ga -2.17 0.66 0.33; O 1.98 -1.13 0.24; O -0.01 1.50 2.05; O -2.12 -0.37 1.90; O 2.23 2.37 -0.54; Ga -0.71 0.16 3.29; O 0.71 -3.13 -1.10; Ga -1.39 1.89 -2.48", "imaginary_wavenumber_cm⁻¹": 387}, "end": {"hydrogen_is": "H on metal", "hydrogen": [{"nearest_O_Å": 2.523, "its_metals": "Ga at 1.73 Å (4 O), Ga at 1.76 Å (5 O)", "Bader_charge_e": -0.5}]}, "end_over_the_start_eV": {"r²SCAN": 1.18, "DD-PBE0": 1.37, "HISS": 1.66}, "barrier's_range_across_methods": {"eV": 0.22, "percent_of_their_mean": 7}, "zero-point_change_eV": -0.01, "rates": {"100 °C": {"prefactor_THz": 28.0, "log10_of_the_rate_per_second": {"r²SCAN": -26.0, "HSE06": -26.2, "DD-PBE0": -26.6, "HISS": -29.0, "HSE06, relaxed": -26.3}, "range_in_decades": 2.9, "H's_rate_over_D's": 1.1}, "250 °C": {"prefactor_THz": 31.0, "log10_of_the_rate_per_second": {"r²SCAN": -14.7, "HSE06": -14.8, "DD-PBE0": -15.0, "HISS": -16.8, "HSE06, relaxed": -14.9}, "range_in_decades": 2.1, "H's_rate_over_D's": 1.2}, "400 °C": {"prefactor_THz": 33.0, "log10_of_the_rate_per_second": {"r²SCAN": -8.4, "HSE06": -8.5, "DD-PBE0": -8.7, "HISS": -10.0, "HSE06, relaxed": -8.5}, "range_in_decades": 1.6, "H's_rate_over_D's": 1.2}}, "notes": ["At the end, relaxing in HSE06 led to another structure, with a move of 0.5 Å, so that has no value."]}]}], "note_on_the_runs": "A run of rough relaxations has up to four, with the time of all and the steps of the longest.", "run_times": ["rough r²SCAN relaxations of a search, in our DFT code, 9 runs (180 atoms): 401 to 624 s each on 8 vCPUs (AMD EPYC).", "rough r²SCAN bands, with their saddles and descents, in our DFT code, 24 runs (180 atoms): 208 to 2,130 s each on 8 vCPUs (AMD EPYC).", "r²SCAN saddle search and single point, in our DFT code, 3 runs (180 atoms): 316 to 386 s each on 8 vCPUs (AMD EPYC).", "single points in HSE06, DD-PBE0, HISS, with the search for lower states, in our DFT code, 6 runs (180 atoms): 38 to 60 s each on one H200.", "HSE06 saddle search and single point, in our DFT code, 3 runs (180 atoms): 30 to 34 s each on one H200.", "r²SCAN relaxation and single point, in our DFT code, 3 runs (180 atoms): 278 to 295 s each on 8 vCPUs (AMD EPYC).", "HSE06 relaxation and single point, in our DFT code, 3 runs (180 atoms): 22 to 25 s each on one H200.", "the whole cell's rough r²SCAN force constants, by finite differences, in our DFT code, 4 runs (180 atoms): 177 to 231 s each on one H200."]}